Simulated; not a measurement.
{"property": "how strain changes a point defect's energies", "host": "zinc-blende InP", "formula": "InP", "defect": "an interstitial O", "symbol": "O_i", "method": "Plane-wave PAW DFT, in a supercell of 256 sites with one k-point away from Γ, Gaussian smearing of 0.01 eV and no symmetry, at 0 K and without vibrations, dispersion or spin–orbit coupling. Each charge starts from its own lowest site, structure and spin, which a search of many sites, rebonded shapes and random moves had found in r²SCAN and HSE06, without strain. HSE06 relaxed the atoms to 0.005 eV/Å without strain, and to 0.01 at each strain of the series. DD-r²SCAN and r²SCAN each moved the atoms again, without strain. Each method has its own lattice and elastic constants, and its cutoff's middle is 510 eV in HSE06, 570 eV in DD-r²SCAN and 570 eV in r²SCAN. DD-r²SCAN is a dielectric-dependent global hybrid on r²SCAN, whose 10.3% of exact exchange is the inverse of r²SCAN's optical permittivity. Each relaxed cell was searched for lower electronic states. A strained one starts from the unstrained structure and magnetic order, so another form may come lower under strain. Dipoles come from the stress less the perfect supercell's, averaged over the defect's own symmetry.", "known_error": "Against measurements, and as a share of their mean size, HSE06 missed the volumes of 12 dopants in Si, Ge, GaAs and diamond by 20% on average, the pressure shifts of 16 levels in Si, Ge, GaAs and InP by 19%, and the traceless dipoles of 6 defects in Si and diamond by 26%, with every clear sign right. Most of those levels' shifts are largely the band's own. No other host was checked, and so no oxide or nitride.", "definitions": "Strain and stress are positive in tension. The conventional cell's a lies along x and its b in the plane of x and y, and tensors are listed as xx, yy, zz, yz, xz and xy. The elastic dipole is minus the formation energy's slope in the strain, with the atoms' chemical potentials fixed. The relaxation volume is that energy's slope in the pressure, where 1 Å³ is 6.24 meV/GPa. It's the crystal's change of volume at a fixed number of sites. An atom's listed neighbours are only its nearest, and may leave out bonds that are over about a tenth longer. Under biaxial strain the crystal is a film on the named plane with a free face, and under uniaxial stress a bar along the named direction with free sides, both by linear elasticity. Slopes are for the printed orientation under each equivalent plane or direction. The series takes at each sign the one that lowers the energy most, as if the defect could turn.", "notes": [], "host_crystal": {"space_group": "F-43m", "a_b_c_Å": {"HSE06": [5.902, 5.902, 5.902], "DD-r²SCAN": [5.892, 5.892, 5.892], "r²SCAN": [5.907, 5.907, 5.907]}, "volume_per_atom_Å3": {"HSE06": 25.7, "DD-r²SCAN": 25.57, "r²SCAN": 25.76}, "bulk_modulus_GPa": {"HSE06": 69, "DD-r²SCAN": 71, "r²SCAN": 68}, "elastic_constants_in_HSE06_GPa": {"C11": 100, "C12": 54, "C44": 47}, "band_gap_eV": {"HSE06": 1.36, "DD-r²SCAN": 1.53, "r²SCAN": 1.03}, "gap_under_pressure_meV_per_GPa": {"HSE06": 88.6, "DD-r²SCAN": 87.6, "r²SCAN": 85.4}}, "states": [{"charge": 0, "net_spin_μB": 0, "structure_in_HSE06": {"point_group_within_0.04_Å": "m", "in_words": "One O lies between the sites, with 1 P at 1.57 Å and 1 In at 2.04 Å. The host's other largest moves are In by 0.55 Å and P by 0.38 Å.", "nearest_atoms_Å": ["O 0.00 0.00 0.00", "P -1.23 0.69 0.69", "In 0.70 -1.35 -1.35"]}, "Bader_charges_and_volumes_in_HSE06": "O -1.52 e and 17.4 Å³; the perfect host's In +0.99 e and 21.4 Å³; the perfect host's P -0.99 e and 30.0 Å³", "elastic_dipole_eV": {"HSE06": [5.4, 6.5, 6.5, 3.5, -2.7, -2.7], "DD-r²SCAN": [5.3, 6.5, 6.5, 3.5, -2.7, -2.7], "r²SCAN": [5.1, 6.3, 6.3, 3.4, -2.6, -2.6]}, "relaxation_volume_Å3": {"HSE06": 14.3, "DD-r²SCAN": 13.7, "r²SCAN": 13.8}, "slopes_of_the_formation_energy": {"meV_per_%_of_biaxial_strain": {"(0 0 1), (0 1 0)": {"HSE06": -50, "DD-r²SCAN": -47, "r²SCAN": -45}, "(1 0 0)": {"HSE06": -72, "DD-r²SCAN": -71, "r²SCAN": -69}}, "meV_per_%_of_strain_under_uniaxial_stress": {"[1 1 0], [1 0 1]": {"HSE06": 3, "DD-r²SCAN": 4, "r²SCAN": 3}, "[1 -1 0], [1 0 -1]": {"HSE06": -52, "DD-r²SCAN": -51, "r²SCAN": -48}, "[0 1 1]": {"HSE06": -72, "DD-r²SCAN": -71, "r²SCAN": -69}, "[0 1 -1]": {"HSE06": 0, "DD-r²SCAN": 0, "r²SCAN": 0}}}}], "agreement_of_the_methods": "Each of the defect's volumes and slopes has 3 methods. Of the 5 that aren't close to zero, they agree on every sign, and their range is a median 4% of the largest size.", "series_in_HSE06": {"hydrostatic_pressure": {"volume_change_%": [-1.5, 0.0, 1.5], "pressure_GPa": [1.08, 0.0, -1.0], "band_gap_eV": [1.456, 1.364, 1.272], "charge_0": {"change_in_formation_energy_meV": [93, 0, -92], "mean_distance_from_O_to_its_1_nearest_P_Å": [1.572, 1.571, 1.57]}}, "biaxial_strain_on_(0 0 1)_unless_another_is_named": {"strain_%": [-2.0, -1.0, 0.0, 1.0, 2.0], "stress_GPa": [-2.05, -0.99, 0.0, 0.94, 1.82], "volume_change_per_unit_strain": 0.93, "band_gap_eV": [1.398, 1.384, 1.364, 1.24, 1.119], "charge_0": {"plane": ["(0 0 1)", "(0 0 1)", null, "(1 0 0)", "(1 0 0)"], "change_in_formation_energy_meV": [95, 48, 0, -73, -146], "mean_distance_from_O_to_its_1_nearest_P_Å": [1.574, 1.572, 1.571, 1.571, 1.572]}}, "uniaxial_stress_along_[1 1 0]_unless_another_is_named": {"strain_%": [-1.0, 0.0, 1.0], "stress_GPa": [-0.97, 0.0, 0.94], "volume_change_per_unit_strain": 0.46, "band_gap_eV": [1.339, 1.364, 1.302], "charge_0": {"direction": ["[1 1 0]", null, "[0 1 1]"], "change_in_formation_energy_meV": [-3, 0, -72], "mean_distance_from_O_to_its_1_nearest_P_Å": [1.571, 1.571, 1.571]}}}, "run_times": ["HSE06 relaxation and search for lower states of the perfect supercell, in the DFT code (256 atoms): 87 s on one H200.", "HSE06 relaxation and search for lower states, in the DFT code (257 atoms): 109 s on one H200.", "HSE06 relaxations and searches for lower states under strain of the perfect supercell, in the DFT code, 4 runs (256 atoms): 169 to 323 s each on one H200.", "HSE06 relaxations and searches for lower states under strain of the perfect supercell, in the DFT code (256 atoms): 186 s on one H100.", "HSE06 relaxations and searches for lower states under strain, in the DFT code (257 atoms): 800 s on one H200.", "DD-r²SCAN relaxation and search for lower states of the perfect supercell, in the DFT code (256 atoms): 119 s on one H200.", "DD-r²SCAN relaxation and search for lower states, in the DFT code (257 atoms): 169 s on one H200.", "r²SCAN relaxation and search for lower states of the perfect supercell, in the DFT code (256 atoms): 238 s on 32 vCPUs (AMD EPYC).", "r²SCAN relaxation and search for lower states, in the DFT code (257 atoms): 468 s on 32 vCPUs (AMD EPYC)."]}